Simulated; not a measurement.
{"material": "F-43m SiGe(110) on I4/mcm AgAuF₄(110)", "family": "junctions of semiconductors and insulators", "design": {"substrate": "AgAuF4", "film": "SiGe", "fit": 1}, "method": "One abrupt interface between two stoichiometric slabs in vacuum, at 0 K, with the film strained to the substrate. Indices are on the axes of each space group's standard setting. Each crystal was relaxed beforehand in r²SCAN+rVV10 in VASP. The learned potential PET-MAD ranked its faces and endings, and with D3 chose the arrangement, and but for magnetic metals and some other magnets set the film's thinning and inner displacements and each slab's far face, which DFT holds as they are. r²SCAN+rVV10 in our DFT code (PAW, 480 eV, dipole correction) relaxed up to 6 Å on each side of the interface, and the same atoms of each slab alone, for up to three pairs of endings. The values are those of the pair with the highest work of separation less the cost of its two cuts, which is the potential's less what the bare slabs gain in DFT. Band edges are those of the unstrained bulk crystals in HSE06, plus any spin–orbit shift from r²SCAN in VASP, lined up by the atoms' potentials in each slab's middle, and followed to the interface along any field there.", "check_against_measurements": {"summary": "The valence offsets were compared with published measurements on 103 pairs, whatever face was measured, and the conduction offsets on 40, many of them derived from measured gaps. They were 0.91 and 0.93 eV off (root mean square). Half of the valence offsets were within 0.38 eV, but 19 missed by over 1 eV, and the worst by 3.9 eV. Sorted afterwards, those with a face that is said to be made neutral by a partly filled plane, or with a warning of a field, did no better than predicting no change, and those with a gap of over 6 eV were about 1.2 eV off. The work and the dipole are unchecked. About a fifth of the library was added after this comparison: most of its magnets, ordered alloys and semimetals, every crystal of over 24 atoms, and those with Pr, Nd or a noble gas.", "properties": {"valence offset": {"bar": "missed, with a mean error in a change of 0.92 eV, against a bar of 0.35 and 1.76 for predicting no change", "least_change_taken_as_resolved": "0.95 eV"}, "conduction offset": {"bar": "missed, with a mean error in a change of 0.70 eV, against a bar of 0.35 and 1.42 for predicting no change", "least_change_taken_as_resolved": "0.95 eV"}}}, "known_limit": "Our DFT code often warns that a k-mesh, which is shifted off Γ, lacks the crystal's symmetry. For 107 bulk crystals with that warning, the HSE06 gaps were within 0.1 eV of VASP's. Its effect on the slabs is untested.", "warnings": ["Nothing tests how far the two crystals would react in time, or whether this interface could be grown. Other faces, endings or oxygen contents can give very different values."], "caution": "Some of these results are doubtful; see the notes after them.", "substrate": {"formula": "AgAuF4", "space_group": "I4/mcm", "lattice_lengths_A": [5.623, 5.623, 10.803], "face": "(110)", "cells_in_the_ending": 1, "outer_planes_before_relaxing": "Ag, F₂ at 0.6 Å, Au₂F₄ at 2.0 Å (the cut goes through a plane of Ag₂, and leaves it partly filled, with Ag)", "on_the_relaxed_bare_face": "each element's outermost atom lies at a depth of 0.0 Å for Ag, 0.2 Å for F and 1.6 Å for Au", "hse06_gap_eV": 2.3, "r2scan_rvv10_gap_without_spin_orbit_coupling_eV": 1.03, "spin_orbit_coupling_included": true, "bare_ionisation_energy_eV": 6.84, "bare_electron_affinity_eV": 4.54}, "film": {"formula": "SiGe", "space_group": "F-43m", "lattice_lengths_A": [5.53, 5.53, 5.53], "face": "(110)", "cells_in_the_ending": 1, "outer_planes_before_relaxing": "SiGe, SiGe at 2.0 Å", "on_the_relaxed_bare_face": "each element's outermost atom lies at a depth of 0.0 Å for Ge and 0.8 Å for Si", "note": "The lattice lengths are the unstrained crystal's, and the bare levels the strained film's.", "hse06_gap_eV": 1.01, "r2scan_rvv10_gap_without_spin_orbit_coupling_eV": 0.72, "spin_orbit_coupling_included": true, "bare_ionisation_energy_eV": 5.18, "bare_electron_affinity_eV": 4.17}, "fit": "2 cells of SiGe(110) on 1 of AgAuF₄(110), with [1-12] along [1-11], in 43.0 Å² and 124 atoms; the film is strained by +1.7% and −2.3% in the plane and +0.6% along its normal", "values": {"valence_offset_eV": 0.81, "conduction_offset_eV": -0.49, "work_of_separation_J_per_m2": 2.5, "shortest_distance_across_A": 1.62, "interface_dipole_eV": -0.86, "alignment": "straddling (type I), with the lower conduction edge in SiGe and the higher valence edge in SiGe"}, "standard_errors": {}, "definitions": {"valence_offset_eV": "The film's valence edge less the substrate's.", "conduction_offset_eV": "The film's conduction edge less the substrate's.", "work_of_separation_J_per_m2": "The energy to part the interface into two relaxed slabs, with the film still strained.", "shortest_distance_across_A": "The shortest distance between an atom of the substrate and one of the film.", "interface_dipole_eV": "How far joining raises the film's levels against the substrate's, from where a common vacuum level puts them."}, "search": ["the learned potential PET-MAD, with D3's dispersion, relaxed 32 placings, and has a work of separation of 2.56 J/m² for this one", "AgAuF₄ ends, before relaxing and in one cell of its face, in Ag, F₂ at 0.6 Å, Au₂F₄ at 2.0 Å (the cut goes through a plane of Ag₂, and leaves it partly filled, with Ag)", "SiGe ends, before relaxing and in one cell of its face, in SiGe, SiGe at 2.0 Å", "the far face of SiGe, away from the interface, is capped with hydrogen, which the count of atoms includes"], "other_endings": [], "bonding": "shortest distance across 1.62 Å (Si–F, the film's atom first); contacts within 1.17 times their covalent radii and 0.7 Å of both atoms' shortest: Si–F 2.3 per nm² at 1.62 Å, Ge–F 2.3 per nm² at 1.77 Å, Si–Au 2.3 per nm² at 2.27 Å, Ge–Ag 2.3 per nm² at 2.55 Å", "structure": {"cell_A": [[6.707, 0.0, 0.0], [-1.993, 6.404, 0.0], [0.0, 0.0, 61.44]], "symbols": "Ag F F Au Au F F F F F F Ag Ag F F Au Au F F F F F F Ag Ag F F Au Au F F F F F F Ag Ag F F Au Au F F F F F F Ag Ag F F Au Au F F F F F F Ag Ag F F Au Au F F F F F F Ag Ge Si Ge Si Ge Si Ge Si Ge Si Ge Si Ge Si Ge Si Ge Si Ge Si Ge Si Ge Si H H Ge Si Ge Si Ge Si Ge Si Ge Si Ge Si Ge Si Ge Si Ge Si Ge Si Ge Si Ge Si H H", "substrate_atoms": 72, "positions_from_the_learned_potential_A": [[4.52, 1.57, 6.79], [2.36, 0.95, 6.96], [-0.03, 2.22, 6.97], [1.17, 1.59, 8.38], [3.54, 4.79, 8.65], [5.19, 0.29, 8.67], [3.89, 2.89, 8.64], [1.65, 4.41, 8.63], [-1.27, 5.17, 8.64], [0.03, 2.29, 9.8], [2.34, 0.91, 9.79], [0.19, 4.8, 10.51], [4.53, 1.6, 10.64], [4.67, 4.0, 11.23], [2.41, 5.61, 11.23], [3.54, 4.8, 12.61], [1.18, 1.6, 12.61], [0.89, 3.54, 12.61], [-0.52, 6.07, 12.61], [5.95, 1.3, 12.61], [3.12, 1.9, 12.61], [2.42, 5.62, 14.0], [4.65, 3.98, 14.0], [4.53, 1.6, 14.59], [0.18, 4.8, 14.59], [2.29, 0.78, 15.19], [0.06, 2.42, 15.19], [1.18, 1.6, 16.58], [3.54, 4.8, 16.58], [5.24, 0.34, 16.58], [3.83, 2.86, 16.58], [1.6, 4.5, 16.58], [-1.23, 5.1, 16.58], [0.06, 2.42, 17.97], [2.29, 0.78, 17.97], [0.18, 4.8, 18.57], [4.53, 1.6, 18.57], [4.65, 3.98, 19.17], [2.42, 5.62, 19.17], [3.54, 4.8, 20.56], [1.18, 1.6, 20.56], [0.89, 3.54, 20.56], [-0.52, 6.07, 20.56], [5.95, 1.3, 20.56], [3.12, 1.9, 20.56], [2.42, 5.62, 21.95], [4.65, 3.98, 21.95], [4.53, 1.6, 22.55], [0.18, 4.8, 22.55], [2.29, 0.78, 23.14], [0.06, 2.42, 23.14], [1.18, 1.6, 24.53], [3.54, 4.8, 24.53], [5.24, 0.34, 24.53], [3.83, 2.86, 24.53], [1.6, 4.5, 24.53], [-1.23, 5.1, 24.53], [0.05, 2.42, 25.88], [2.28, 0.79, 25.91], [0.22, 4.82, 26.65], [4.59, 1.62, 26.53], [4.79, 3.99, 27.39], [2.25, 5.77, 27.21], [4.27, 3.98, 29.41], [1.37, 1.45, 28.52], [1.24, 3.33, 28.12], [-0.32, 5.95, 28.97], [6.13, 1.27, 28.48], [3.31, 1.63, 28.67], [0.65, 0.72, 31.02], [0.85, 3.53, 30.71], [2.43, 6.0, 29.36], [0.72, 0.83, 53.41], [5.19, 0.02, 53.43], [-0.26, 4.03, 51.47], [1.83, 0.02, 51.47], [0.73, 0.82, 49.5], [0.83, 3.22, 49.51], [-0.26, 4.02, 47.54], [1.83, 0.02, 47.54], [0.73, 0.82, 45.57], [0.83, 3.22, 45.57], [4.09, 0.82, 43.6], [1.83, 0.02, 43.6], [0.73, 0.82, 41.64], [0.83, 3.22, 41.64], [-0.26, 4.02, 39.67], [1.83, 0.02, 39.67], [0.73, 0.82, 37.7], [0.83, 3.22, 37.7], [-0.26, 4.03, 35.75], [1.83, 0.01, 35.77], [0.71, 0.82, 33.88], [0.86, 3.21, 33.82], [-0.33, 4.05, 31.91], [1.81, 0.06, 31.93], [1.46, 0.29, 54.65], [4.46, 0.56, 54.61], [3.08, 4.04, 53.41], [0.84, 3.22, 53.43], [4.09, 0.82, 51.47], [4.18, 3.22, 51.47], [3.09, 4.02, 49.5], [5.18, 0.02, 49.51], [4.09, 0.82, 47.54], [4.18, 3.22, 47.54], [3.09, 4.02, 45.57], [5.18, 0.02, 45.57], [-0.26, 4.02, 43.6], [4.18, 3.22, 43.6], [3.09, 4.02, 41.64], [5.18, 0.02, 41.64], [4.09, 0.82, 39.67], [4.18, 3.22, 39.67], [3.09, 4.02, 37.7], [5.18, 0.02, 37.7], [4.1, 0.81, 35.69], [4.17, 3.23, 35.66], [3.13, 4.03, 33.62], [5.13, 0.05, 33.65], [4.09, 0.78, 31.57], [4.14, 3.22, 31.53], [3.81, 3.49, 54.65], [0.11, 3.76, 54.61]], "relaxed_positions_A": [[4.52, 1.57, 6.79], [2.36, 0.95, 6.96], [-0.03, 2.22, 6.97], [1.17, 1.59, 8.38], [3.54, 4.79, 8.65], [5.19, 0.29, 8.67], [3.89, 2.89, 8.64], [1.65, 4.41, 8.63], [-1.27, 5.17, 8.64], [0.03, 2.29, 9.8], [2.34, 0.91, 9.79], [0.19, 4.8, 10.51], [4.53, 1.6, 10.64], [4.67, 4.0, 11.23], [2.41, 5.61, 11.23], [3.54, 4.8, 12.61], [1.18, 1.6, 12.61], [0.89, 3.54, 12.61], [-0.52, 6.07, 12.61], [5.95, 1.3, 12.61], [3.12, 1.9, 12.61], [2.42, 5.62, 14.0], [4.65, 3.98, 14.0], [4.53, 1.6, 14.59], [0.18, 4.8, 14.59], [2.29, 0.78, 15.19], [0.06, 2.42, 15.19], [1.18, 1.6, 16.58], [3.54, 4.8, 16.58], [5.24, 0.34, 16.58], [3.83, 2.86, 16.58], [1.6, 4.5, 16.58], [-1.23, 5.1, 16.58], [0.06, 2.42, 17.97], [2.29, 0.78, 17.97], [0.18, 4.8, 18.57], [4.53, 1.6, 18.57], [4.65, 3.98, 19.17], [2.42, 5.62, 19.17], [3.54, 4.8, 20.56], [1.18, 1.6, 20.56], [0.89, 3.54, 20.56], [-0.52, 6.07, 20.56], [5.95, 1.3, 20.56], [3.12, 1.9, 20.56], [2.42, 5.62, 21.95], [4.65, 3.98, 21.95], [4.53, 1.6, 22.55], [0.18, 4.8, 22.55], [2.29, 0.78, 23.14], [0.06, 2.42, 23.14], [1.18, 1.6, 24.53], [3.54, 4.8, 24.53], [5.24, 0.34, 24.53], [3.83, 2.86, 24.53], [1.6, 4.5, 24.53], [-1.23, 5.1, 24.53], [0.04, 2.41, 25.88], [2.28, 0.79, 25.93], [0.2, 4.82, 26.6], [4.59, 1.62, 26.51], [4.75, 3.97, 27.32], [2.31, 5.77, 27.26], [4.11, 4.04, 29.31], [1.38, 1.47, 28.49], [1.22, 3.34, 28.08], [-0.28, 5.97, 28.91], [6.14, 1.3, 28.48], [3.34, 1.62, 28.63], [0.57, 0.65, 30.94], [0.85, 3.49, 30.66], [2.39, 6.11, 29.36], [0.72, 0.83, 53.36], [5.19, 0.02, 53.38], [-0.26, 4.03, 51.42], [1.83, 0.02, 51.42], [0.74, 0.82, 49.45], [0.83, 3.22, 49.46], [-0.26, 4.02, 47.49], [1.83, 0.02, 47.49], [0.73, 0.82, 45.52], [0.83, 3.22, 45.52], [4.09, 0.82, 43.55], [1.83, 0.02, 43.55], [0.73, 0.82, 41.58], [0.83, 3.22, 41.58], [-0.26, 4.02, 39.62], [1.83, 0.02, 39.62], [0.73, 0.82, 37.65], [0.83, 3.22, 37.65], [-0.27, 4.03, 35.71], [1.84, 0.0, 35.73], [0.71, 0.83, 33.84], [0.85, 3.22, 33.78], [-0.32, 4.03, 31.88], [1.74, 0.03, 31.86], [1.46, 0.29, 54.6], [4.46, 0.56, 54.56], [3.08, 4.04, 53.36], [0.84, 3.22, 53.38], [4.09, 0.82, 51.42], [4.19, 3.22, 51.42], [3.09, 4.02, 49.45], [5.18, 0.02, 49.46], [4.09, 0.82, 47.49], [4.19, 3.22, 47.49], [3.09, 4.02, 45.52], [5.18, 0.02, 45.52], [-0.26, 4.02, 43.55], [4.19, 3.22, 43.55], [3.09, 4.02, 41.58], [5.18, 0.02, 41.58], [4.09, 0.82, 39.62], [4.19, 3.22, 39.62], [3.09, 4.02, 37.65], [5.18, 0.02, 37.65], [4.09, 0.82, 35.65], [4.17, 3.24, 35.62], [3.11, 4.02, 33.58], [5.14, 0.03, 33.61], [4.0, 0.85, 31.6], [4.14, 3.29, 31.45], [3.82, 3.49, 54.6], [0.11, 3.76, 54.56]], "largest_force_eV_per_A": 0.029}, "notes_on_the_results": {"warnings": ["AgAuF₄'s bare levels, and so the dipole, are those of its partly filled plane, and may be far from a real surface's. So may the line-up, where the crystals hardly bond.", "Alone, the slab of SiGe has states deep in its gap, as a face that isn't fully reconstructed does. Its bare levels, the dipole and the work may therefore be far from a real surface's, and so may the line-up where the crystals hardly bond.", "The joined cell has next to no gap in r²SCAN, so the offsets depend on how the states there are filled.", "The joined cell has rearranged, moving an atom of F in AgAuF₄ by 3.4 Å, and another search could end elsewhere.", "The crystals have begun to react or mix, and the values include that. These atoms have lost at least half of their shortest bonds to their own crystal, and are bonded to the other: 1 Au of AgAuF₄ (from F to Si), 1 F of AgAuF₄ (from Au to Si) and 1 F of AgAuF₄ (from Au to Ge)."]}, "run_times": ["structure search with the learned potential PET-MAD and D3 (124 atoms): 348 s on 16 vCPUs (AMD EPYC).", "r²SCAN+rVV10 potentials and edges of a bulk crystal in our DFT code, 2 runs (2 to 12 atoms): 3 to 5 s each on 16 vCPUs (AMD EPYC).", "HSE06 band edges of a bulk crystal in our DFT code, 2 runs (2 to 12 atoms): 4 to 8 s each on 16 vCPUs (AMD EPYC).", "r²SCAN+rVV10 relaxation of a slab in our DFT code, 3 runs (52 to 124 atoms): 89 to 1,007 s each on 16 vCPUs (Intel Xeon).", "r²SCAN+rVV10 single point of a slab in our DFT code, 3 runs (52 to 124 atoms): 61 to 191 s each on 16 vCPUs (Intel Xeon)."]}